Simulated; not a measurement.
{"title": "Ordered monolayers of R–COOH (R = ethyl) on bare rutile SnO₂(110)", "method": "Plane-wave PAW DFT in VASP 6.6.1, at 0 K with no vibrations. rev-vdW-DF2 relaxed the structures, and r²SCAN+rVV10, optB88-vdW and BEEF-vdW are single points on those. The three vdW-DFs use VASP's recommended PAW datasets at 500 eV, and r²SCAN+rVV10 harder ones at 600 eV. The single points have real-space projectors, a dipole correction and on a metal a finer mesh of k-points than the relaxations. Smearing is Gaussian, of 0.15 eV on a metal and otherwise 0.03, and energies are extrapolated to none. At each density, rigid molecules with extended chains were packed from random starts, the learned potential PET-MAD-S with D3 relaxed and varied the best of those, and DFT relaxed the lowest few. The free molecule is the lowest of up to four conformers, with its chain extended. A second search on the potential began from the lowest arrangements of the heads and their protons that it had found with ethyl tails.", "known_errors": "This kind of calculation missed our marks against measured monolayers, each of which was compared at its measured density, or else at the one with the lowest energy per molecule. For 33 layers the change of work function was off by 0.5 to 0.6 eV (69 to 87%, by the functional), mostly too negative, which is about as poor as guessing one value. Only 8 of those were measured from a clean face, and there rev-vdW-DF2 was off by 0.4 eV (56%). The tilts of 22 were off by 23° (109%), mostly too large. The thicknesses of 13 were off by 18%, and the densities of 18 by 19%, both mostly too small. The energies are unchecked. A second, harder search of 55 random layers found a packing over 0.1 eV lower for 3 of them, by up to 0.3 eV (16%). It moved their changes of work function, which depend strongly on the packing, by about 0.14 eV (12%) on average, and by up to 1.6 eV. Finer k-points moved 16 layers' energies by at most 0.02 eV (0.3% on average). The layer is a perfect crystal with at most three molecules in its cell, on a flat face. So small a cell can space the heads unevenly, which overstates a layer's crowding. A real layer has disordered chains, domains and pinholes, and may rebuild the face, as thiolates do on Cu, Ag and Au by binding adatoms. The search started from the stated form of the head, with acidic protons free to move, so another form may be lower. No barrier to forming the layer, or to its falling apart, was calculated. The energies leave out the entropy that a gas loses on binding, and any solvent, so they don't by themselves say which density forms. ", "face": {"name": "bare rutile SnO₂(110)", "made": "The slab was cut from the bulk crystal, with 4 trilayers, of which the lowest 2 are held. Its back is bare and relaxed. It keeps the lattice constants of r²SCAN+rVV10, and was relaxed again in each layer's own cell.", "caveat": "Binding on this face changes with the number of layers. On the bare slab, split water is bound about 0.1 eV (6%) more weakly than with five or six."}, "molecule": {"formula": "C₃H₆O₂", "smiles": "OC(=O)CC", "R": "ethyl"}, "equation": "R–COOH → RCOO* + H*", "notation": "* marks what is on the face, and a negative energy is downhill from the clean face and the gas. The H* is on one of the face's anions. A tilt is from the face's normal, and the thickness runs from the clean face's highest atom to each molecule's highest, both other than H, and is averaged over the cell's molecules. The change of work function is that of the vacuum level over the face, against that under the slab. It leaves out band bending.", "layers": [{"molecules_per_nm²": 4.66, "area_per_molecule_Å²": 21.5, "molecules_in_the_cell": 2, "k_points": "3×3", "energy_of_the_equation_per_molecule_eV": {"rev-vdW-DF2": -1.93, "r²SCAN+rVV10": -2.17, "optB88-vdW": -2.08, "BEEF-vdW": -1.64}, "energy_per_area_in_rev-vdW-DF2_eV_per_nm²": -9.0, "change_of_work_function_eV": {"rev-vdW-DF2": -2.43, "r²SCAN+rVV10": -2.51, "optB88-vdW": -2.43, "BEEF-vdW": -2.35}, "thickness_Å": 4.2, "each_molecule's_bonds_to_the_face_Å": ["none", "O–Sn 2.16, O–Sn 2.17"], "packings_relaxed_with_the_potential": 480, "DFT's_other_packings_above_it_eV_per_molecule": [0.01, 0.03], "notes_on_the_results": {"doubts": ["Not every molecule has a bond to the face, going by distances.", "Protons moved as it relaxed. In each cell the molecules have given 1 to the face, where by the equation they give 2. The values are of the relaxed structure."]}}, {"molecules_per_nm²": 3.11, "area_per_molecule_Å²": 32.2, "molecules_in_the_cell": 2, "k_points": "2×3", "energy_of_the_equation_per_molecule_eV": {"rev-vdW-DF2": -2.43, "r²SCAN+rVV10": -2.76, "optB88-vdW": -2.6, "BEEF-vdW": -2.1}, "energy_per_area_in_rev-vdW-DF2_eV_per_nm²": -7.5, "change_of_work_function_eV": {"rev-vdW-DF2": -1.95, "r²SCAN+rVV10": -2.01, "optB88-vdW": -1.95, "BEEF-vdW": -1.87}, "thickness_Å": 3.0, "each_molecule's_bonds_to_the_face_Å": ["O–Sn 2.16, O–Sn 2.17", "O–Sn 2.16"], "packings_relaxed_with_the_potential": 445, "DFT's_other_packings_above_it_eV_per_molecule": [0.01, 0.07, 0.1]}, {"molecules_per_nm²": 2.33, "area_per_molecule_Å²": 42.9, "molecules_in_the_cell": 1, "k_points": "3×3", "energy_of_the_equation_per_molecule_eV": {"rev-vdW-DF2": -2.61, "r²SCAN+rVV10": -3.03, "optB88-vdW": -2.76, "BEEF-vdW": -2.29}, "energy_per_area_in_rev-vdW-DF2_eV_per_nm²": -6.1, "change_of_work_function_eV": {"rev-vdW-DF2": -2.16, "r²SCAN+rVV10": -2.24, "optB88-vdW": -2.16, "BEEF-vdW": -2.09}, "thickness_Å": 3.2, "each_molecule's_bonds_to_the_face_Å": ["O–Sn 2.16, O–Sn 2.20"], "packings_relaxed_with_the_potential": 166, "DFT's_other_packings_above_it_eV_per_molecule": [0.0, 0.0]}], "between_the_densities": {"molecules_per_nm²_with_the_lowest_energy_per_molecule": {"rev-vdW-DF2": 2.33, "r²SCAN+rVV10": 2.33, "optB88-vdW": 2.33, "BEEF-vdW": 2.33}, "one_density_is_within_0.05_eV_of_the_lowest_in_every_method": true, "energy_of_each_added_molecule_eV": {"from 2.33 to 3.11 per nm²": {"rev-vdW-DF2": -1.9, "r²SCAN+rVV10": -2.0, "optB88-vdW": -2.1, "BEEF-vdW": -1.5}, "from 3.11 to 4.66 per nm²": {"rev-vdW-DF2": -0.9, "r²SCAN+rVV10": -1.0, "optB88-vdW": -1.0, "BEEF-vdW": -0.7}}, "note": "An added molecule's energy is a small difference between two layers, which magnifies their errors several times."}, "structure_of_one_layer": {"molecules_per_nm²": 3.11, "cell_Å": [[-9.087, 1.833, 0.0], [1.224, -7.332, 0.0], [0.0, 0.0, 36.0]], "atoms_Å": ["O -4.55 0.92 1.00 held", "Sn -2.62 -1.83 2.57 held", "Sn -2.01 -5.50 2.16 held", "O -2.03 0.10 2.29 held", "O -3.22 -3.77 2.29 held", "O -4.55 0.92 3.62 held", "O -2.62 -1.83 4.56 held", "Sn -4.55 0.92 5.63 held", "Sn -3.93 -2.75 5.90 held", "O -2.76 -4.42 5.74 held", "O -1.26 -6.58 5.75 held", "O -2.62 -1.83 7.17 held", "O -4.56 0.93 7.77", "Sn -2.63 -1.82 9.24", "Sn -2.02 -5.49 9.10", "O -2.06 0.16 9.15", "O -3.20 -3.81 9.19", "O -4.54 0.88 10.44", "O -0.04 0.03 11.33", "Sn -4.54 0.94 12.51", "Sn -3.91 -2.69 12.68", "O -2.81 -4.40 12.38", "O -1.25 -6.54 12.50", "O -2.60 -1.85 13.95", "O -0.70 -4.58 1.00 held", "Sn -0.00 -0.00 2.57 held", "Sn 0.61 -3.67 2.16 held", "O -7.27 -3.56 2.29 held", "O -0.60 -1.94 2.29 held", "O -0.70 -4.58 3.62 held", "O -0.00 0.00 4.56 held", "Sn -0.70 -4.58 5.63 held", "Sn -1.31 -0.92 5.90 held", "O -0.14 -2.59 5.74 held", "O -7.72 -2.91 5.75 held", "O -0.00 -0.00 7.17 held", "O -0.71 -4.57 7.77", "Sn -0.01 0.01 9.26", "Sn 0.61 -3.65 9.10", "O -7.30 -3.51 9.19", "O -0.57 -1.97 9.21", "O -0.68 -4.59 10.43", "O -5.29 -3.55 11.32", "Sn -0.75 -4.55 12.50", "Sn -1.38 -0.93 12.65", "O -0.16 -2.59 12.51", "O -7.78 -2.88 12.75", "O 0.04 -0.04 14.00", "O -7.17 -0.92 1.00 held", "Sn -5.24 -3.67 2.57 held", "Sn -5.86 -0.00 2.16 held", "O -4.65 -1.73 2.29 held", "O -5.84 -5.60 2.29 held", "O -7.17 -0.92 3.62 held", "O -5.24 -3.67 4.56 held", "Sn -7.17 -0.92 5.63 held", "Sn -6.56 -4.58 5.90 held", "O -6.61 1.08 5.74 held", "O -5.10 -1.08 5.75 held", "O -5.24 -3.67 7.17 held", "O -7.18 -0.90 7.78", "Sn -5.25 -3.65 9.26", "Sn -5.86 0.00 9.10", "O -4.69 -1.68 9.14", "O -5.82 -5.64 9.24", "O -7.15 -0.93 10.47", "O -2.69 -1.77 11.26", "Sn -7.19 -0.89 12.55", "Sn -6.57 -4.55 12.60", "O -6.60 1.11 12.57", "O -5.15 -1.01 12.74", "O -5.25 -3.68 13.98", "O -3.02 -6.05 14.63", "C -2.11 -5.34 15.19", "O -1.13 -4.73 14.63", "C -2.25 -5.15 16.68", "C -3.32 -4.07 16.96", "H -1.27 -4.85 17.09", "H -2.55 -6.11 17.13", "H -3.40 -3.89 18.04", "H -3.06 -3.12 16.46", "H -4.30 -4.39 16.58", "O -7.52 -0.52 14.65", "C -7.24 -1.25 15.69", "O -6.47 -2.24 15.69", "C -7.89 -0.85 17.00", "C -9.06 0.13 16.91", "H -7.08 -0.43 17.63", "H -8.18 -1.79 17.49", "H -9.54 0.22 17.89", "H -8.73 1.13 16.62", "H -9.81 -0.22 16.19", "H -5.72 -3.05 14.64", "H 0.53 -0.76 14.48"]}, "run_times": ["rev-vdW-DF2 relaxation of a molecule in VASP, with the learned potential PET-MAD-S choosing the steps, 2 runs (11 atoms): 170 to 171 s each on 32 vCPUs (AMD EPYC, Intel Xeon).", "single points of a molecule in VASP, in rev-vdW-DF2, optB88-vdW, BEEF-vdW (11 atoms): 216 s on 32 vCPUs (AMD EPYC).", "single points of a molecule in VASP, in r²SCAN+rVV10 (11 atoms): 245 s on 32 vCPUs (AMD EPYC).", "search over packings with the learned potential PET-MAD-S and D3, 10 runs (70 to 94 atoms): 519 to 1,352 s each on 32 vCPUs (AMD EPYC, Intel Xeon).", "rev-vdW-DF2 relaxation in VASP, with the learned potential PET-MAD-S choosing the steps, 13 runs (59 to 94 atoms): 432 to 1,072 s each on 32 vCPUs (AMD EPYC, Intel Xeon).", "rev-vdW-DF2 relaxation in VASP, with the learned potential PET-MAD-S choosing the steps, 4 runs (48 atoms): 499 to 900 s each on 16 vCPUs (AMD EPYC, Intel Xeon).", "single points in VASP, in rev-vdW-DF2, optB88-vdW, BEEF-vdW, 4 runs (59 to 94 atoms): 655 to 1,504 s each on 32 vCPUs (AMD EPYC, Intel Xeon).", "single points in VASP, in r²SCAN+rVV10, 6 runs (48 to 94 atoms): 1,129 to 1,998 s each on 32 vCPUs (AMD EPYC, Intel Xeon).", "single points in VASP, in rev-vdW-DF2, with spin, 3 runs (59 to 94 atoms): 449 to 623 s each on 32 vCPUs (AMD EPYC).", "single points in VASP, in rev-vdW-DF2, optB88-vdW, BEEF-vdW, 2 runs (48 atoms): 1,096 to 1,299 s each on 16 vCPUs (AMD EPYC, Intel Xeon).", "search over packings with the learned potential PET-MAD-S and D3, 5 runs (59 atoms): 271 to 388 s each on 16 vCPUs (AMD EPYC, Intel Xeon)."]}